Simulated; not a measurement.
{"title": "C dissolved in Os, between its sites and at its vacancies", "series": ["C in elemental metals, at vacancies", "C in elemental metals, between the sites", "Light impurities in Os, at vacancies", "Light impurities in Os, between the sites"], "method": "Plane-wave PAW DFT in VASP 6.6.1, in a neutral periodic cell of the ideal crystal, of fixed size, with no spin–orbit coupling. The supercells have no spin, though PBEsol tested the guest's main structures for a moment. The learned potentials PET-OMat-S 1.0 and PET-MAD-S 1.6 proposed structures and shaped the optimiser's steps, and give none of the values. r²SCAN relaxed them with quicker settings: a coarse 3×3×2 k-mesh, a smearing of 0.2 eV, a cutoff of 400 eV, and softer PAW datasets, some with fewer semicore shells. Those also gave the guest's force constants, by central differences with the host held still. Its final energies are single points at 500 eV, with the recommended or harder datasets, on a 5×5×5 mesh in the coarse mesh's density (Harris's energy), extrapolated from a smearing of 0.1 eV to none. For those each structure was given any symmetry that it had within 0.1 Å, and stretched to those datasets' lattice, which was relaxed at 800 eV. r²SCAN+rVV10, PBEsol and RPBE gave single points at those structures on the coarse mesh, stretched to each one's own lattice (for r²SCAN+rVV10 only to first order, by the pressure), and take r²SCAN's correction for the mesh and its force constants. Each relaxed its own gases and elements.", "search": "Each potential relaxed the guest from starts all over the crystal and within 2.8 Å of each vacancy, and shook the lowest forms. r²SCAN screened the unlike low ones by single points, and relaxed the likeliest. A lower form can be missed, and the guest meets no other defect or guest. Twenty random cases were searched again, harder and from another seed but with the same potentials. They gave no lower interstitial, and one trap that was 0.04 eV lower. ", "definitions": "A solution energy is that of putting one guest atom in the crystal, in the lowest form found, and is positive where that costs energy. It's static unless it has the zero-point energies, of the guest and the gas alone. At a vacancy the guest may take the empty site or lie beside it, and the removed atom joins the host. A binding energy is that gained when an interstitial guest meets a vacancy that is already there. A solubility is the guests per host atom in equilibrium with 1 bar of each named gas, for an ideal gas and guests that don't meet. Above about −2 it only says how far the guest's activity must fall for the solution to be dilute, and any compound that the guest forms with the host would cap it. Values at a temperature count the guest's own harmonic vibrations and its equivalent places, but not the host's vibrations, expansion, melting or changes of phase, which can be worth a decade or two. A relaxation volume is the defect's swelling of the crystal at a fixed shape: the rise in the cell's pressure times its volume, over the bulk modulus for an even scaling of the perfect crystal. A free crystal's can differ much where the crystal is anisotropic or its atoms shift under pressure, and a small one even in sign. The strain energy is roughly what the even swelling would release, and hasn't been taken off.", "known_errors": "The main method was set against measurements of B, C, N or O in metals, few of which are the metals of chips: 4 heats of solution were off by 35% on average (0.32 eV, at worst 0.76, and 1 too high), and their changes between hosts by 29%, with the right sign in 3 of the 3 large ones; 3 heats of solution under −2 eV were off by 3% on average (0.18 eV, at worst 0.25, and 2 too high), and their changes between hosts by 15%, with the right sign in 2 of the 2 large ones; 3 solubilities were off by 1.6 decades on average (at worst 1.6, and 1 too high). That missed our marks for the heats of solution. Any other quantity here is unchecked. In tests, a still finer mesh moved solution and binding energies by up to 0.07 eV (6%) in eight cases, harder datasets at 600 eV by up to 0.04 eV (1%) in six, and a self-consistent density moved five solution energies by up to 0.03 eV (1%). Seventeen metals' vacancies were within 3% of a second program's. The fine mesh's own correction can be 0.6 eV (20 to 60%), so the other methods, which borrow it, aren't wholly independent. The cell's size wasn't tested. Relaxation volumes come from the coarse mesh, and were up to 12% off for five interstitials, and probably about 20% for copper's vacancy, though one doubtful test gave 50%.", "host": {"name": "Os", "structure": "hexagonal close-packed", "space_group": "P6_3/mmc (194)", "r²SCAN lattice constants, Å": [2.74, 2.74, 4.322], "r²SCAN bulk modulus, under a uniform stretch with no relaxation, GPa": 436, "supercell": "96 sites, about 11 Å or more from their images"}, "forms": {"as an interstitial": {"solution energy, eV": {"from diamond": {"static": {"r²SCAN": 3.18, "r²SCAN+rVV10": 3.21, "PBEsol": 3.07, "RPBE": 2.92}}, "from CH₄, leaving H₂": {"static": {"r²SCAN": 4.53, "r²SCAN+rVV10": 4.44, "PBEsol": 4.36, "RPBE": 4.37}, "with zero-point energies": {"r²SCAN": 3.98, "r²SCAN+rVV10": 3.89, "PBEsol": 3.83, "RPBE": 3.84}}}, "agreement": "r²SCAN, r²SCAN+rVV10, PBEsol and RPBE put the static solution energy from diamond from 2.92 to 3.21 eV, a spread of 9% of r²SCAN's value.", "log₁₀ of the solubility in this form": {"under CH₄ and H₂": {"100 °C": {"r²SCAN": -50.8, "r²SCAN+rVV10": -49.5, "PBEsol": -48.7, "RPBE": -48.9}, "400 °C": {"r²SCAN": -25.9, "r²SCAN+rVV10": -25.2, "PBEsol": -24.7, "RPBE": -24.9}, "800 °C": {"r²SCAN": -14.1, "r²SCAN+rVV10": -13.7, "PBEsol": -13.4, "RPBE": -13.5}}}, "r²SCAN's lowest form": {"form": "The guest lies 1.92 Å from the nearest site, which is one of Os.", "guest's nearest atoms' distances, Å": {"Os": [2.03, 2.03, 2.03, 2.03, 2.03, 2.03]}, "guest's Bader charge, e": -0.93, "guest's Bader volume, Å³": 6.6, "quanta of the guest's vibrations, meV": [70, 87, 87], "relaxation volume, Å³": 8.1, "strain energy of the fixed cell, eV": 0.07, "atoms around the guest (x y z from it, Å)": "Os 0.00 1.70 -1.11; Os -1.47 -0.85 -1.11; Os 1.47 -0.85 -1.11; Os -1.47 0.85 1.11; Os 1.47 0.85 1.11; Os 0.00 -1.70 1.11; Os -2.77 1.60 -1.10; Os 2.77 1.60 -1.10; Os 0.00 -3.20 -1.10; Os 0.00 3.20 1.10; Os 2.77 -1.60 1.10; Os -2.77 -1.60 1.10"}}, "at a vacancy": {"lone vacancy's formation energy, eV": {"r²SCAN": 3.33, "r²SCAN+rVV10": 3.5, "PBEsol": 3.55, "RPBE": 3.13}, "solution energy, with the making of the vacancy, eV": {"from diamond": {"static": {"r²SCAN": 4.67, "r²SCAN+rVV10": 4.83, "PBEsol": 4.8, "RPBE": 4.35}}, "from CH₄, leaving H₂": {"static": {"r²SCAN": 6.02, "r²SCAN+rVV10": 6.05, "PBEsol": 6.09, "RPBE": 5.8}, "with zero-point energies": {"r²SCAN": 5.46, "r²SCAN+rVV10": 5.49, "PBEsol": 5.54, "RPBE": 5.26}}}, "binding energy, eV": {"static": {"r²SCAN": 1.84, "r²SCAN+rVV10": 1.88, "PBEsol": 1.82, "RPBE": 1.7}, "with zero-point energies": {"r²SCAN": 1.85, "r²SCAN+rVV10": 1.9, "PBEsol": 1.83, "RPBE": 1.71}}, "agreement": "r²SCAN, r²SCAN+rVV10, PBEsol and RPBE put the static binding energy from 1.70 to 1.88 eV, a spread of 10% of r²SCAN's value.", "log₁₀ of the vacancies per host atom that would trap half of the guests": {"100 °C": {"r²SCAN": -25.9, "r²SCAN+rVV10": -26.5, "PBEsol": -25.6, "RPBE": -24.0}, "400 °C": {"r²SCAN": -14.8, "r²SCAN+rVV10": -15.1, "PBEsol": -14.6, "RPBE": -13.7}, "800 °C": {"r²SCAN": -9.6, "r²SCAN+rVV10": -9.9, "PBEsol": -9.6, "RPBE": -9.0}}, "log₁₀ of the solubility in this form, with vacancies in equilibrium": {"under CH₄ and H₂": {"100 °C": {"r²SCAN": -69.8, "r²SCAN+rVV10": -70.3, "PBEsol": -71.0, "RPBE": -67.2}, "400 °C": {"r²SCAN": -36.0, "r²SCAN+rVV10": -36.3, "PBEsol": -36.6, "RPBE": -34.5}, "800 °C": {"r²SCAN": -20.1, "r²SCAN+rVV10": -20.2, "PBEsol": -20.5, "RPBE": -19.2}}}, "in r²SCAN": {"form": "The guest lies 1.57 Å from the nearest site, which is one of Os. Site with no atom of its own within 0.7 Å: Os (1.6 Å from the guest).", "guest's nearest atoms' distances, Å": {"Os": [2.0, 2.0, 2.01, 2.01, 2.27]}, "guest's Bader charge, e": -0.75, "guest's Bader volume, Å³": 8.4, "quanta of the guest's vibrations, meV": [43, 81, 90], "relaxation volume, Å³": 1.4, "strain energy of the fixed cell, eV": 0.0, "atoms around the guest (x y z from it, Å)": "Os 1.42 0.56 -1.30; Os -1.42 0.56 -1.30; Os 1.44 -1.07 0.90; Os -1.44 -1.07 0.90; Os 0.00 -1.87 -1.29; Os 0.00 2.90 -1.31; Os 2.78 1.34 0.88; Os -2.78 1.34 0.88; Os 1.36 0.55 3.05; Os -1.36 0.55 3.05"}}}, "run_times": ["a perfect crystal, relaxed in r²SCAN in VASP, 4 runs (2 atoms): 68 to 177 s each on 32 vCPUs (AMD EPYC).", "a perfect crystal, relaxed in PBEsol in VASP, 3 runs (2 atoms): 49 to 79 s each on 32 vCPUs (AMD EPYC).", "a perfect crystal, relaxed in RPBE in VASP, 3 runs (2 atoms): 35 to 118 s each on 32 vCPUs (AMD EPYC, Intel Xeon).", "a perfect crystal, relaxed in r²SCAN+rVV10 in VASP, 3 runs (2 atoms): 68 to 134 s each on 32 vCPUs (AMD EPYC, Intel Xeon).", "a reference gas, relaxed in r²SCAN in VASP, with its vibrations, 2 runs (2 to 5 atoms): 197 to 443 s each on 16 vCPUs (AMD EPYC).", "a reference gas, relaxed in PBEsol in VASP, with its vibrations, 2 runs (2 to 5 atoms): 195 to 223 s each on 16 vCPUs (AMD EPYC).", "a reference gas, relaxed in RPBE in VASP, with its vibrations, 2 runs (2 to 5 atoms): 90 to 269 s each on 16 vCPUs (AMD EPYC, Intel Xeon).", "a reference gas, relaxed in r²SCAN+rVV10 in VASP, with its vibrations, 2 runs (2 to 5 atoms): 550 to 2,214 s each on 16 vCPUs (AMD EPYC).", "single points in r²SCAN and r²SCAN+rVV10 in VASP, with Bader charges by critic2, and r²SCAN's levels on the fine mesh, 6 runs (95 to 97 atoms): 2,181 to 7,695 s each on 32 vCPUs (AMD EPYC, Intel Xeon).", "a PBEsol single point in VASP, on the coarse mesh, 6 runs (95 to 97 atoms): 780 to 1,655 s each on 16 vCPUs (AMD EPYC, Intel Xeon).", "a RPBE single point in VASP, on the coarse mesh, 6 runs (95 to 97 atoms): 973 to 2,163 s each on 16 vCPUs (AMD EPYC, Intel Xeon).", "a search for forms and paths with the learned potential PET-OMat-S 1.0, which only proposes structures (97 atoms): 405 s on 8 vCPUs (AMD EPYC).", "a search for forms and paths with the learned potential PET-MAD-S 1.6, which only proposes structures (97 atoms): 639 s on 8 vCPUs (Intel Xeon).", "the choice of the next runs, with any further paths from the learned potential PET-OMat-S 1.0, 3 runs: 2 to 3 s each on 4 vCPUs (AMD EPYC).", "a r²SCAN single point in VASP, to screen a proposed structure, 11 runs (96 to 97 atoms): 991 to 2,700 s each on 16 vCPUs (AMD EPYC, Intel Xeon).", "a r²SCAN relaxation in VASP, with the guest's force constants, 2 runs (96 to 97 atoms): 5,210 to 5,226 s each on 32 vCPUs (AMD EPYC, Intel Xeon).", "a r²SCAN search for a saddle in VASP, with the guest's force constants and a descent to its ends, 2 runs (97 atoms): 4,933 to 7,435 s each on 32 vCPUs (AMD EPYC).", "PBEsol single points in VASP, with and without spin, 3 runs (96 to 97 atoms): 2,392 to 4,335 s each on 16 vCPUs (AMD EPYC, Intel Xeon).", "a search for single sites' forms with the learned potential PET-MAD-S 1.6, which only proposes structures (95 atoms): 138 s on 4 vCPUs (Intel Xeon).", "a search for single sites' forms with the learned potential PET-OMat-S 1.0, which only proposes structures (95 atoms): 86 s on 4 vCPUs (Intel Xeon).", "a r²SCAN relaxation in VASP (95 atoms): 1,424 s on 32 vCPUs (Intel Xeon).", "a search for the guest's forms at a vacancy with the learned potential PET-OMat-S 1.0, which only proposes structures (96 atoms): 96 s on 8 vCPUs (Intel Xeon).", "a search for the guest's forms at a vacancy with the learned potential PET-MAD-S 1.6, which only proposes structures (96 atoms): 136 s on 8 vCPUs (Intel Xeon)."]}